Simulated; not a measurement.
{"formula": "AgScW2O8", "space_group": "C2/c", "property": "Bader charges", "method": {"name": "r²SCAN, with Bader's analysis of the density", "program": "our DFT code", "known_error": "In our tests on over 100 crystals, our DFT code's and VASP's mean charges of an element differed by 0.01 e in the median, and by about 0.3 e at most, in perchlorates, where our DFT code's match a calculation with all the electrons."}, "notes": ["Sites are numbered by element in the order of the structure's list, and are given only where an element's atoms differ by 0.05 e or more.", "A Bader charge is not an oxidation state: in a salt it's usually smaller, and in an alloy it also counts how the atoms share the space.", "Our own script averages the atoms' charges, and gives any maximum of the density on a bond between two like atoms of a non-metal or metalloid to those atoms.", "The values leave out spin–orbit coupling.", "The remaining notes are on the crystal's structure and ground state.", "r²SCAN puts Cu's and Ag's filled d levels too high, so such a compound's gap is typically 0.8 to 1.5 eV too narrow, and can close."], "values": {"mean_charges_e": {"Ag": 0.79, "Sc": 2.18, "W": 3.1, "O": -1.15}, "charges_of_unlike_sites_e": {"O1": -1.11, "O2": -1.09, "O3": -1.24, "O4": -1.14}, "mean_basin_volumes_Å3": {"Ag": 16.9, "Sc": 8.5, "W": 9.1, "O": 13.0}}, "structure": {"cell": {"a": 9.889, "b": 11.851, "c": 5.044, "beta": 90.28}, "sites": [["Ag", "4e", 0, 0.1498, 0.25], ["Sc", "4e", 0, 0.6675, 0.25], ["W", "8f", 0.246, 0.4111, 0.2594], ["O", "8f", 0.1197, 0.3279, 0.0941], ["O", "8f", 0.135, 0.1932, 0.638], ["O", "8f", 0.138, 0.4387, 0.5722], ["O", "8f", 0.1575, 0.0398, 0.0387]], "relaxed_in": "r²SCAN", "starting_structure": "a guess, made by putting other elements into another crystal's structure, and relaxing or resizing it with learned potentials"}, "ground_state": {"method": "r²SCAN", "program": "our DFT code", "energy_above_hull_meV_per_atom": 0, "magnetic_order": "none"}, "run_times": {"this_property": ["Our DFT code, r²SCAN single point with Bader charges (24 atoms, 128 k-points): 22 s on 16 vCPUs (AMD EPYC)."]}}